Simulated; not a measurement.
{"material": "P3₁21 Te(10-10) on P6₃/mmc MoTe₂(0001)", "family": "junctions of semiconductors and insulators", "design": {"substrate": "MoTe2", "film": "Te", "fit": 1}, "method": "One abrupt interface between two stoichiometric slabs in vacuum, at 0 K, with the film strained to the substrate. Indices are on the axes of each space group's standard setting. Each crystal was relaxed beforehand in r²SCAN+rVV10 in VASP. The learned potential PET-MAD ranked its faces and endings, and with D3 chose the arrangement, and but for magnetic metals and some other magnets set the film's thinning and inner displacements and each slab's far face, which DFT holds as they are. r²SCAN+rVV10 in our DFT code (PAW, 480 eV, dipole correction) relaxed up to 6 Å on each side of the interface, and the same atoms of each slab alone, for up to three pairs of endings. The values are those of the pair with the highest work of separation less the cost of its two cuts, which is the potential's less what the bare slabs gain in DFT. Band edges are those of the unstrained bulk crystals in HSE06, plus any spin–orbit shift from r²SCAN in VASP, lined up by the atoms' potentials in each slab's middle, and followed to the interface along any field there.", "check_against_measurements": {"summary": "The valence offsets were compared with published measurements on 103 pairs, whatever face was measured, and the conduction offsets on 40, many of them derived from measured gaps. They were 0.91 and 0.93 eV off (root mean square). Half of the valence offsets were within 0.38 eV, but 19 missed by over 1 eV, and the worst by 3.9 eV. Sorted afterwards, those with a face that is said to be made neutral by a partly filled plane, or with a warning of a field, did no better than predicting no change, and those with a gap of over 6 eV were about 1.2 eV off. The work and the dipole are unchecked. About a fifth of the library was added after this comparison: most of its magnets, ordered alloys and semimetals, every crystal of over 24 atoms, and those with Pr, Nd or a noble gas.", "properties": {"valence offset": {"bar": "missed, with a mean error in a change of 0.92 eV, against a bar of 0.35 and 1.76 for predicting no change", "least_change_taken_as_resolved": "0.95 eV"}, "conduction offset": {"bar": "missed, with a mean error in a change of 0.70 eV, against a bar of 0.35 and 1.42 for predicting no change", "least_change_taken_as_resolved": "0.95 eV"}}}, "warnings": ["Nothing tests how far the two crystals would react in time, or whether this interface could be grown. Other faces, endings or oxygen contents can give very different values."], "substrate": {"formula": "MoTe2", "space_group": "P6_3/mmc", "lattice_lengths_A": [3.546, 3.546, 14.239], "face": "(0001)", "cells_in_the_ending": 1, "outer_planes_before_relaxing": "Te, Mo at 1.8 Å", "on_the_relaxed_bare_face": "each element's outermost atom lies at a depth of 0.0 Å for Te and 1.8 Å for Mo", "hse06_gap_eV": 1.21, "r2scan_rvv10_gap_without_spin_orbit_coupling_eV": 0.9, "spin_orbit_coupling_included": true, "bare_ionisation_energy_eV": 5.14, "bare_electron_affinity_eV": 3.93}, "film": {"formula": "Te", "space_group": "P3_121", "lattice_lengths_A": [4.467, 4.467, 5.95], "face": "(10-10)", "cells_in_the_ending": 1, "outer_planes_before_relaxing": "Te, Te at 1.0 Å, Te at 2.1 Å", "note": "The lattice lengths are the unstrained crystal's, and the bare levels the strained film's.", "hse06_gap_eV": 0.41, "r2scan_rvv10_gap_without_spin_orbit_coupling_eV": 0.34, "spin_orbit_coupling_included": true, "bare_ionisation_energy_eV": 4.74, "bare_electron_affinity_eV": 4.32}, "fit": "4 cells of Te(10-10) on 10 of MoTe₂(0001), with [0001] along [1-100], in 108.9 Å² and 192 atoms; the film is strained by +3.2% and −0.8% in the plane and −2.0% along its normal", "values": {"valence_offset_eV": 0.47, "conduction_offset_eV": -0.33, "work_of_separation_J_per_m2": 0.29, "shortest_distance_across_A": 3.54, "interface_dipole_eV": 0.07, "alignment": "straddling (type I), with the lower conduction edge in Te and the higher valence edge in Te"}, "standard_errors": {}, "definitions": {"valence_offset_eV": "The film's valence edge less the substrate's.", "conduction_offset_eV": "The film's conduction edge less the substrate's.", "work_of_separation_J_per_m2": "The energy to part the interface into two relaxed slabs, with the film still strained.", "shortest_distance_across_A": "The shortest distance between an atom of the substrate and one of the film.", "interface_dipole_eV": "How far joining raises the film's levels against the substrate's, from where a common vacuum level puts them."}, "search": ["the learned potential PET-MAD, with D3's dispersion, relaxed 32 placings, and has a work of separation of 0.31 J/m² for this one", "MoTe₂ ends, before relaxing and in one cell of its face, in Te, Mo at 1.8 Å", "Te ends, before relaxing and in one cell of its face, in Te, Te at 1.0 Å, Te at 2.1 Å", "Te is chiral, and the search may have laid it in either hand"], "other_endings": [], "bonding": "shortest distance across 3.54 Å (Te–Te, the film's atom first); contacts within 1.17 times their covalent radii and 0.7 Å of both atoms' shortest: none", "structure": {"cell_A": [[0.0, 6.142, 0.0], [-17.729, 0.0, 0.0], [0.0, 0.0, 64.0]], "symbols": "Te Mo Te Te Mo Te Te Mo Te Te Mo Te Te Mo Te Te Mo Te Te Mo Te Te Mo Te Te Mo Te Te Mo Te Te Mo Te Te Mo Te Te Mo Te Te Mo Te Te Mo Te Te Mo Te Te Mo Te Te Mo Te Te Mo Te Te Mo Te Te Mo Te Te Mo Te Te Mo Te Te Mo Te Te Mo Te Te Mo Te Te Mo Te Te Mo Te Te Mo Te Te Mo Te Te Mo Te Te Mo Te Te Mo Te Te Mo Te Te Mo Te Te Mo Te Te Mo Te Te Mo Te Te Mo Te Te Mo Te Te Te Te Te Te Te Te Te Te Te Te Te Te Te Te Te Te Te Te Te Te Te Te Te Te Te Te Te Te Te Te Te Te Te Te Te Te Te Te Te Te Te Te Te Te Te Te Te Te Te Te Te Te Te Te Te Te Te Te Te Te Te Te Te Te Te Te Te Te Te Te Te", "substrate_atoms": 120, "positions_from_the_learned_potential_A": [[-12.42, 1.02, 7.49], [-14.19, 2.05, 9.28], [-12.42, 1.02, 11.07], [-14.18, 2.05, 14.55], [-12.41, 1.02, 16.35], [-14.18, 2.05, 18.14], [-12.41, 1.02, 21.67], [-14.18, 2.05, 23.47], [-12.41, 1.02, 25.26], [-14.18, 2.06, 28.74], [-12.4, 1.06, 30.54], [-14.18, 2.06, 32.34], [-14.19, 4.09, 7.49], [-15.96, 5.12, 9.28], [-14.19, 4.09, 11.07], [-15.96, 5.12, 14.55], [-14.18, 4.09, 16.35], [-15.96, 5.12, 18.14], [-14.18, 4.09, 21.67], [-15.96, 5.12, 23.47], [-14.18, 4.09, 25.26], [-15.95, 5.12, 28.74], [-14.18, 4.1, 30.54], [-15.95, 5.13, 32.32], [-8.87, 1.02, 7.49], [-10.64, 2.05, 9.28], [-8.87, 1.02, 11.07], [-10.64, 2.05, 14.55], [-8.86, 1.02, 16.35], [-10.64, 2.05, 18.14], [-8.86, 1.02, 21.67], [-10.64, 2.05, 23.47], [-8.86, 1.02, 25.26], [-10.63, 2.07, 28.74], [-8.86, 1.04, 30.53], [-10.62, 2.07, 32.34], [-10.64, 4.09, 7.49], [-12.42, 5.12, 9.28], [-10.64, 4.09, 11.07], [-12.41, 5.12, 14.55], [-10.64, 4.09, 16.35], [-12.41, 5.12, 18.14], [-10.64, 4.09, 21.67], [-12.41, 5.12, 23.47], [-10.64, 4.09, 25.26], [-12.4, 5.14, 28.75], [-10.63, 4.11, 30.54], [-12.4, 5.15, 32.31], [-5.32, 1.02, 7.49], [-7.1, 2.05, 9.28], [-5.32, 1.02, 11.07], [-7.09, 2.05, 14.55], [-5.32, 1.02, 16.35], [-7.09, 2.05, 18.14], [-5.32, 1.02, 21.67], [-7.09, 2.05, 23.47], [-5.32, 1.02, 25.26], [-7.08, 2.05, 28.73], [-5.31, 1.02, 30.52], [-7.07, 2.05, 32.32], [-7.1, 4.09, 7.49], [-8.87, 5.12, 9.28], [-7.1, 4.09, 11.07], [-8.86, 5.12, 14.55], [-7.09, 4.09, 16.35], [-8.86, 5.12, 18.14], [-7.09, 4.09, 21.67], [-8.86, 5.12, 23.47], [-7.09, 4.09, 25.26], [-8.85, 5.13, 28.74], [-7.08, 4.1, 30.53], [-8.85, 5.15, 32.32], [-1.78, 1.02, 7.49], [-3.55, 2.05, 9.28], [-1.78, 1.02, 11.07], [-3.55, 2.05, 14.55], [-1.77, 1.02, 16.35], [-3.55, 2.05, 18.14], [-1.77, 1.02, 21.67], [-3.55, 2.05, 23.47], [-1.77, 1.02, 25.26], [-3.54, 2.04, 28.73], [-1.77, 1.01, 30.53], [-3.54, 2.02, 32.31], [-3.55, 4.09, 7.49], [-5.33, 5.12, 9.28], [-3.55, 4.09, 11.07], [-5.32, 5.12, 14.55], [-3.55, 4.09, 16.35], [-5.32, 5.12, 18.14], [-3.55, 4.09, 21.67], [-5.32, 5.12, 23.47], [-3.55, 4.09, 25.26], [-5.31, 5.11, 28.73], [-3.54, 4.08, 30.53], [-5.31, 5.12, 32.32], [-15.96, 1.02, 7.49], [-0.01, 2.05, 9.28], [-15.96, 1.02, 11.07], [0.0, 2.05, 14.55], [-15.96, 1.02, 16.35], [0.0, 2.05, 18.14], [-15.96, 1.02, 21.67], [0.0, 2.05, 23.47], [-15.96, 1.02, 25.26], [-17.72, 2.04, 28.74], [-15.95, 1.03, 30.53], [-0.0, 2.03, 32.33], [-0.0, 4.09, 7.49], [-1.78, 5.12, 9.28], [-0.01, 4.09, 11.07], [-1.77, 5.12, 14.55], [0.0, 4.09, 16.35], [-1.77, 5.12, 18.14], [0.0, 4.09, 21.67], [-1.77, 5.12, 23.47], [0.0, 4.09, 25.26], [-1.76, 5.11, 28.73], [-17.72, 4.09, 30.54], [-1.77, 5.11, 32.33], [-10.44, 1.86, 56.51], [-8.77, 5.95, 55.63], [-10.5, 3.91, 54.56], [-8.28, 1.83, 52.7], [-10.99, 5.91, 51.71], [-8.29, 3.86, 50.71], [-10.49, 1.82, 48.93], [-8.77, 5.91, 47.93], [-10.5, 3.86, 46.92], [-8.27, 1.82, 45.14], [-10.99, 5.91, 44.14], [-8.29, 3.86, 43.13], [-10.49, 1.82, 41.35], [-8.77, 5.91, 40.35], [-10.49, 3.86, 39.36], [-8.29, 1.75, 37.55], [-10.96, 5.89, 36.44], [-8.25, 3.81, 35.6], [-14.87, 1.86, 56.51], [-13.21, 5.95, 55.63], [-14.94, 3.91, 54.56], [-12.71, 1.83, 52.7], [-15.42, 5.91, 51.71], [-12.72, 3.86, 50.71], [-14.92, 1.82, 48.93], [-13.21, 5.91, 47.93], [-14.93, 3.86, 46.92], [-12.7, 1.82, 45.14], [-15.42, 5.91, 44.14], [-12.72, 3.86, 43.13], [-14.92, 1.82, 41.35], [-13.21, 5.91, 40.35], [-14.92, 3.86, 39.36], [-12.69, 1.76, 37.53], [-15.37, 5.91, 36.47], [-12.63, 3.79, 35.57], [-1.58, 1.86, 56.51], [-17.64, 5.95, 55.63], [-1.64, 3.91, 54.56], [-17.14, 1.83, 52.7], [-2.13, 5.91, 51.71], [-17.15, 3.86, 50.71], [-1.62, 1.82, 48.93], [-17.64, 5.91, 47.93], [-1.64, 3.86, 46.92], [-17.14, 1.82, 45.14], [-2.13, 5.91, 44.14], [-17.15, 3.86, 43.13], [-1.62, 1.82, 41.35], [-17.64, 5.91, 40.35], [-1.62, 3.86, 39.36], [-17.12, 1.78, 37.52], [-2.1, 5.93, 36.47], [-17.01, 3.82, 35.57], [-6.01, 1.86, 56.51], [-4.34, 5.95, 55.63], [-6.07, 3.91, 54.56], [-3.85, 1.83, 52.7], [-6.56, 5.91, 51.71], [-3.85, 3.86, 50.71], [-6.05, 1.82, 48.93], [-4.34, 5.91, 47.93], [-6.07, 3.86, 46.92], [-3.84, 1.82, 45.14], [-6.56, 5.91, 44.14], [-3.85, 3.86, 43.13], [-6.05, 1.82, 41.35], [-4.34, 5.91, 40.35], [-6.06, 3.86, 39.36], [-3.85, 1.78, 37.53], [-6.57, 5.9, 36.44], [-3.76, 3.85, 35.59]], "relaxed_positions_A": [[-12.42, 1.02, 7.49], [-14.19, 2.05, 9.28], [-12.42, 1.02, 11.07], [-14.18, 2.05, 14.55], [-12.41, 1.02, 16.35], [-14.18, 2.05, 18.14], [-12.41, 1.02, 21.67], [-14.18, 2.05, 23.47], [-12.41, 1.02, 25.26], [-14.18, 2.06, 28.74], [-12.4, 1.06, 30.54], [-14.18, 2.06, 32.35], [-14.19, 4.09, 7.49], [-15.96, 5.12, 9.28], [-14.19, 4.09, 11.07], [-15.96, 5.12, 14.55], [-14.18, 4.09, 16.35], [-15.96, 5.12, 18.14], [-14.18, 4.09, 21.67], [-15.96, 5.12, 23.47], [-14.18, 4.09, 25.26], [-15.95, 5.12, 28.75], [-14.18, 4.1, 30.55], [-15.95, 5.13, 32.32], [-8.87, 1.02, 7.49], [-10.64, 2.05, 9.28], [-8.87, 1.02, 11.07], [-10.64, 2.05, 14.55], [-8.86, 1.02, 16.35], [-10.64, 2.05, 18.14], [-8.86, 1.02, 21.67], [-10.64, 2.05, 23.47], [-8.86, 1.02, 25.26], [-10.63, 2.07, 28.73], [-8.86, 1.04, 30.52], [-10.62, 2.06, 32.34], [-10.64, 4.09, 7.49], [-12.42, 5.12, 9.28], [-10.64, 4.09, 11.07], [-12.41, 5.12, 14.55], [-10.64, 4.09, 16.35], [-12.41, 5.12, 18.14], [-10.64, 4.09, 21.67], [-12.41, 5.12, 23.47], [-10.64, 4.09, 25.26], [-12.41, 5.14, 28.76], [-10.63, 4.1, 30.54], [-12.4, 5.15, 32.31], [-5.32, 1.02, 7.49], [-7.1, 2.05, 9.28], [-5.32, 1.02, 11.07], [-7.09, 2.05, 14.55], [-5.32, 1.02, 16.35], [-7.09, 2.05, 18.14], [-5.32, 1.02, 21.67], [-7.09, 2.05, 23.47], [-5.32, 1.02, 25.26], [-7.08, 2.05, 28.73], [-5.32, 1.01, 30.51], [-7.07, 2.04, 32.32], [-7.1, 4.09, 7.49], [-8.87, 5.12, 9.28], [-7.1, 4.09, 11.07], [-8.86, 5.12, 14.55], [-7.09, 4.09, 16.35], [-8.86, 5.12, 18.14], [-7.09, 4.09, 21.67], [-8.86, 5.12, 23.47], [-7.09, 4.09, 25.26], [-8.86, 5.12, 28.74], [-7.08, 4.09, 30.53], [-8.85, 5.14, 32.31], [-1.78, 1.02, 7.49], [-3.55, 2.05, 9.28], [-1.78, 1.02, 11.07], [-3.55, 2.05, 14.55], [-1.77, 1.02, 16.35], [-3.55, 2.05, 18.14], [-1.77, 1.02, 21.67], [-3.55, 2.05, 23.47], [-1.77, 1.02, 25.26], [-3.54, 2.04, 28.73], [-1.77, 1.0, 30.53], [-3.55, 2.02, 32.31], [-3.55, 4.09, 7.49], [-5.33, 5.12, 9.28], [-3.55, 4.09, 11.07], [-5.32, 5.12, 14.55], [-3.55, 4.09, 16.35], [-5.32, 5.12, 18.14], [-3.55, 4.09, 21.67], [-5.32, 5.12, 23.47], [-3.55, 4.09, 25.26], [-5.31, 5.1, 28.73], [-3.54, 4.08, 30.54], [-5.31, 5.11, 32.32], [-15.96, 1.02, 7.49], [-0.01, 2.05, 9.28], [-15.96, 1.02, 11.07], [0.0, 2.05, 14.55], [-15.96, 1.02, 16.35], [0.0, 2.05, 18.14], [-15.96, 1.02, 21.67], [0.0, 2.05, 23.47], [-15.96, 1.02, 25.26], [-17.72, 2.04, 28.74], [-15.95, 1.03, 30.54], [-0.01, 2.03, 32.33], [-0.0, 4.09, 7.49], [-1.78, 5.12, 9.28], [-0.01, 4.09, 11.07], [-1.77, 5.12, 14.55], [0.0, 4.09, 16.35], [-1.77, 5.12, 18.14], [0.0, 4.09, 21.67], [-1.77, 5.12, 23.47], [0.0, 4.09, 25.26], [-1.76, 5.1, 28.74], [-17.73, 4.08, 30.54], [-1.77, 5.1, 32.33], [-10.44, 1.85, 56.5], [-8.77, 5.94, 55.61], [-10.5, 3.9, 54.54], [-8.28, 1.81, 52.68], [-10.99, 5.9, 51.7], [-8.28, 3.85, 50.7], [-10.48, 1.81, 48.92], [-8.77, 5.9, 47.91], [-10.5, 3.85, 46.91], [-8.27, 1.81, 45.13], [-10.99, 5.9, 44.12], [-8.28, 3.85, 43.12], [-10.48, 1.81, 41.34], [-8.77, 5.9, 40.33], [-10.5, 3.85, 39.34], [-8.28, 1.78, 37.56], [-10.96, 5.88, 36.49], [-8.23, 3.83, 35.61], [-14.87, 1.85, 56.5], [-13.2, 5.94, 55.61], [-14.93, 3.9, 54.54], [-12.71, 1.81, 52.68], [-15.42, 5.9, 51.7], [-12.71, 3.85, 50.7], [-14.92, 1.81, 48.92], [-13.2, 5.9, 47.91], [-14.93, 3.85, 46.91], [-12.7, 1.81, 45.13], [-15.42, 5.9, 44.12], [-12.71, 3.85, 43.12], [-14.92, 1.81, 41.34], [-13.2, 5.9, 40.33], [-14.93, 3.86, 39.34], [-12.7, 1.78, 37.54], [-15.37, 5.91, 36.52], [-12.62, 3.8, 35.58], [-1.57, 1.85, 56.5], [-17.64, 5.94, 55.61], [-1.64, 3.9, 54.54], [-17.14, 1.81, 52.68], [-2.12, 5.9, 51.7], [-17.15, 3.85, 50.7], [-1.62, 1.81, 48.92], [-17.64, 5.9, 47.91], [-1.63, 3.85, 46.91], [-17.13, 1.81, 45.13], [-2.12, 5.9, 44.12], [-17.15, 3.85, 43.12], [-1.62, 1.81, 41.34], [-17.64, 5.9, 40.33], [-1.63, 3.86, 39.34], [-17.13, 1.8, 37.54], [-2.08, 5.93, 36.52], [-17.02, 3.82, 35.59], [-6.01, 1.85, 56.5], [-4.34, 5.94, 55.61], [-6.07, 3.9, 54.54], [-3.84, 1.81, 52.68], [-6.55, 5.9, 51.7], [-3.85, 3.85, 50.7], [-6.05, 1.81, 48.92], [-4.34, 5.9, 47.91], [-6.07, 3.85, 46.91], [-3.84, 1.81, 45.13], [-6.55, 5.9, 44.12], [-3.85, 3.85, 43.12], [-6.05, 1.81, 41.34], [-4.34, 5.9, 40.33], [-6.07, 3.86, 39.34], [-3.84, 1.81, 37.55], [-6.54, 5.9, 36.5], [-3.77, 3.87, 35.62]], "largest_force_eV_per_A": 0.018}, "run_times": ["structure search with the learned potential PET-MAD and D3 (192 atoms): 259 s on 16 vCPUs (AMD EPYC).", "r²SCAN+rVV10 potentials and edges of a bulk crystal in our DFT code, 2 runs (3 to 6 atoms): 4 s each on 16 vCPUs (AMD EPYC).", "HSE06 band edges of a bulk crystal in our DFT code, 2 runs (3 to 6 atoms): 7 to 31 s each on 16 vCPUs (AMD EPYC, Intel Xeon).", "r²SCAN+rVV10 relaxation of a slab in our DFT code, 3 runs (72 to 192 atoms): 141 to 841 s each on 16 vCPUs (AMD EPYC).", "r²SCAN+rVV10 single point of a slab in our DFT code, 3 runs (72 to 192 atoms): 91 to 507 s each on 16 vCPUs (AMD EPYC, Intel Xeon)."]}